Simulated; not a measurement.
{"reaction": "SiH(CH3)2(NH2) + NH3 → SiH(CH3)(NH2)2 + CH4", "what": "Protolysis in the gas: the NH2 of NH3 takes the place of CH3 on Si, and that leaves with its H.", "about": "One reaction of two uncharged molecules in the gas. The first is a precursor for atomic layer or chemical vapour deposition, a fragment of one or the product of its earlier exchanges, and the other a co-reactant, etchant, by-product or radical that it may meet. Such reactions run where doses overlap, and are only analogues of those on a surface. The reaction was listed by rule, so the same pair may react faster in another way, and its molecules may never have been made. Each is taken as a monomer, though some, such as BH3 and many of Al's, dimerise. Formulas show which atoms are joined, and no multiple bonds.", "method": {"program": "PySCF 2.15.1, in Gaussian basis sets with density fitting. Elements beyond Kr have scalar-relativistic core potentials, and lighter ones no relativity.", "search": "The learned potential OrbMol-v2 searched each molecule's shapes, conformers and spins. It sought the path from random guesses with the bonds half made, and by drawing the free molecules together, and followed each saddle down on both sides. Isomers of one complex are taken to interconvert freely.", "structures": "The lowest few forms of each molecule and the lowest path's saddles were relaxed in ωB97X-D3(BJ), in def2-TZVP with def2-SVP on C and H. So were that path's intermediates, and the reactants' complex and the deepest one where the potential binds them by over 34 kJ/mol, in one whole spin. That functional also gave the harmonic vibrations (by finite differences), the dipoles, the Mayer bond orders and the Hirshfeld charges, whose free atoms are spherical, spin-restricted Hartree–Fock ones.", "energies": "Single points on those structures in def2-TZVPD, with no counterpoise correction. ωB97M-V is the main method, and each molecule has the spin that is lowest in it. Open shells are unrestricted, and so is a singlet saddle, pair's complex or molecule with a partly filled d shell, where ωB97X-D3(BJ) finds that lower. Those states were tested for stability only in that functional, from which the others start. The d⁰ molecules of Cr, Ru and Os were tested too, unless a doubt says otherwise, but are taken as open shells only where all four functionals prefer that by 8 kJ/mol or more, since exact exchange favours it. Other singlet molecules are restricted and untested. r²SCAN has no exact exchange, and usually puts barriers too low. Spin–orbit coupling is left out, but for the levels of free O, OH and halogen atoms, which are from separate first-order PBE0 runs in our DFT code.", "CCSD(T)": "On restricted Hartree–Fock orbitals with a frozen core, in def2-TZVPP, plus MP2's change on going to def2-QZVPP. It isn't extrapolated to a complete basis. Transition metals' outer s and p shells, and the d shells of Ga to Br and In to I, are correlated in these valence bases with no counterpoise correction, which overbinds their saddles and complexes (by up to 26 kJ/mol, or 39%, in a few tests in MP2).", "thermal_terms": "Ideal gases at 1 bar, of rigid rotors with unscaled harmonic vibrations, each in one conformer. The entropy of modes under about 100 cm⁻¹ is damped by Grimme's formula. All the methods share these terms.", "rates": "Transition-state theory from the free reactants over each saddle, with Eckart's tunnelling. That is in series with their meeting, as hard spheres 5 Å across, and with the products' parting, by detailed balance with such a meeting (or for a single product, with its falling apart at kT/h). They're forward rates, in the limit of high pressure, with any complex in a steady state. An error of 10 kJ/mol changes one eightfold at 300 °C. The shared entropies' error can be tenfold too, and isn't in the spread."}, "known_errors": ["Against measurements on small molecules, ωB97M-V missed three of our five marks. Its reaction enthalpies are off by 7 kJ/mol on average (8%) in 27 cases with no transition metal, which passed, and by 20 (24%) in 14 with one, which missed. Its 16 rates of abstraction are off threefold on average, which passed. Its 12 other rates are off twentyfold, and their changes between like cases by 106%, which missed. The worst are its only two of transition metals: Ti(NMe2)4 with NH3 is ten million times too slow, for no known reason, and Fe(CO)4 with H2, which changes spin, 20,000 times too fast. Its 20 activation energies are off by 7 kJ/mol (42%), which missed. In that order CCSD(T), which lacks that Ti case, is off by 6%, 16%, elevenfold, eightfold and 21%. Four more cases have no calculated rate. Nearly all the rates are of silanes and germanes, and none is of Mo, W, Ru, Rh or Ir, nor of an exchange between centres, a silylation, an addition to an oxo or a transfer of O.", "In 47 random cases with a rate, most of them small, a separate search from other random starts gave one over ten times higher in 1 (2%), by 300,000 times, and over ten times lower in 2.", "DFT refines only the potential's lowest saddle for a stage, unless that fails. "], "molecules": {"SiH(CH3)2(NH2)": {"spin": "singlet", "reacting_bonds": ["Si–C 1.87 Å, order 1.12"], "charges_e": ["Si +0.39"], "dipole_D": 0.55, "symmetry_number": 1}, "NH3": {"spin": "singlet", "reacting_bonds": ["H–N 1.01 Å, order 1.00"], "dipole_D": 1.7, "symmetry_number": 3}, "SiH(CH3)(NH2)2": {"spin": "singlet", "reacting_bonds": ["Si–N 1.72 Å, order 1.18"], "charges_e": ["Si +0.41"], "dipole_D": 0.52, "symmetry_number": 1}, "CH4": {"spin": "singlet", "reacting_bonds": ["H–C 1.10 Å, order 1.00"], "dipole_D": 0.0, "symmetry_number": 12}}, "reaction_enthalpy_at_298_K_kJ_mol": {"ωB97M-V": -66.1, "PW6B95-D3(BJ)": -67.4, "PBE0-D3(BJ)": -61.8, "r²SCAN-D4": -66.8, "CCSD(T)": -66.1, "range": "5.6 kJ/mol, 9% of their mean size", "signs": "agree"}, "of_which_zero_point_kJ_mol": -0.2, "reaction_entropy_at_298_K_J_mol_K": -4.6, "ωB97M-V_reaction_free_energy_at_1_bar_kJ_mol": {"100 °C": -64.4, "200 °C": -64.1, "300 °C": -63.7, "400 °C": -63.4}, "paths": [{"whole_spin": "singlet", "tries": 160, "path": "The lowest found. A lower one may exist.", "stages": [{"saddle_between": "the reactants' complex and the products' complex, by descents on the potential, whose saddle is like this one", "imaginary_mode_cm-1": "1199i", "enthalpy_over_the_free_reactants_at_298_K_kJ_mol": {"ωB97M-V": 181.2, "PW6B95-D3(BJ)": 180.3, "PBE0-D3(BJ)": 170.9, "r²SCAN-D4": 168.5, "CCSD(T)": 187.7, "range": "19.2 kJ/mol, 11% of their mean size", "signs": "agree"}, "of_which_zero_point_kJ_mol": -0.1, "entropy_at_298_K_J_mol_K": -154.2, "parting": ["Si–C 2.38 Å, order 0.51", "H–N 1.17 Å, order 0.57"], "forming": ["Si–N 1.88 Å, order 0.69", "H–C 1.57 Å, order 0.37"], "other_bonds_between_the_two": ["Si–H 1.96 Å, order 0.12"], "charge_on_the_first_reactants_atoms_e": -0.2, "structure_Å": "C 0.00 0.00 0.00; H -0.83 0.73 -0.06; H -0.18 -0.79 -0.75; H -0.02 -0.49 0.98; Si 1.65 0.82 -0.33; H 1.23 2.23 -0.69; C 2.63 -1.22 0.40; H 2.15 -1.73 -0.45; H 3.72 -1.38 0.28; H 2.31 -1.79 1.30; N 2.71 0.63 -1.66; H 3.25 -0.20 -1.85; H 2.73 1.32 -2.39; N 2.43 1.27 1.32; H 3.25 1.86 1.25; H 1.80 1.60 2.05; H 2.65 0.12 1.21"}]}], "rates": {"°C": [100, 200, 300, 400], "log10_rate_constant_cm3_per_molecule_and_s": {"ωB97M-V": [-39.4, -34.0, -30.5, -28.0], "PW6B95-D3(BJ)": [-39.2, -33.9, -30.4, -27.9], "PBE0-D3(BJ)": [-37.9, -32.9, -29.6, -27.2], "r²SCAN-D4": [-37.6, -32.6, -29.3, -27.0], "CCSD(T)": [-40.3, -34.8, -31.1, -28.5], "range": [2.7, 2.2, 1.8, 1.5]}, "ωB97M-V_log10_chance_per_collision": [-30.1, -24.9, -21.4, -18.9], "ωB97M-V_limited_at_300_°C_by": "a saddle", "ωB97M-V_tunnelling_factor_at_the_highest_saddle": [3.0, 1.9, 1.5, 1.3]}, "run_times": ["search over shapes, conformers and spins, with the learned potential OrbMol-v2, 4 runs (4 to 13 atoms): 9 to 31 s each on 4 vCPUs (AMD EPYC, Intel Xeon).", "ωB97X-D3(BJ) relaxations and vibrations, and single points in four functionals, in PySCF, 3 runs (4 to 13 atoms): 15 to 254 s each on 4 vCPUs (AMD EPYC).", "ωB97X-D3(BJ) relaxations and vibrations, and single points in four functionals, in PySCF (12 atoms): 158 s on 8 vCPUs (AMD EPYC).", "search for a reaction's path, with the learned potential OrbMol-v2, 2 runs (17 atoms): 424 to 563 s each on 16 vCPUs (AMD EPYC).", "ωB97X-D3(BJ) saddle search and vibrations, and single points in four functionals, in PySCF (17 atoms): 470 s on 8 vCPUs (AMD EPYC).", "CCSD(T) in a triple-zeta basis, and MP2 in that and a quadruple-zeta one, in PySCF (17 atoms): 991 s on 16 vCPUs (AMD EPYC).", "CCSD(T) in a triple-zeta basis, and MP2 in that and a quadruple-zeta one, in PySCF, 2 runs (12 to 13 atoms): 173 to 493 s each on 8 vCPUs (AMD EPYC).", "CCSD(T) in a triple-zeta basis, and MP2 in that and a quadruple-zeta one, in PySCF, 2 runs (4 to 5 atoms): 7 to 8 s each on 4 vCPUs (AMD EPYC)."]}